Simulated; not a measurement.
{"material": "amorphous Si₄₉Al₄₃Ta₈ oxynitride with 30% N", "family": "silicate, aluminate and oxynitride glasses", "design": {"Al": 43, "Mg": 0, "Sr": 0, "La": 0, "Y": 0, "Sc": 0, "Ta": 8, "Ti": 0, "nitrogen": 30}, "nominal_atomic_percent": {"Si": 18.94, "Al": 16.62, "Ta": 3.09, "O": 42.94, "N": 18.4}, "method": "One small cell of this glass, which a learned potential quenched from the melt. r²SCAN in the DFT code relaxed the atoms without spin, in a cell whose volume the potential had set, and HSE06 was run on the result. A gap lies between a cell's highest filled and lowest empty levels at Γ, so tail and defect states count. The formation energy is from the elements' crystals and O₂ and N₂ molecules, with no correction. The quench is many orders of magnitude faster than any real melt's, and the glass has no hydrogen or pores, so a deposited film may be denser or lighter. This composition may crystallise, unmix or lose nitrogen when it is really melted.", "check_against_measurements": "None of these values has been checked against measurements.", "atoms_in_the_cell": {"Al": 14, "N": 15, "O": 36, "Si": 15, "Ta": 3}, "shows_crystalline_order": false, "formation_energy_ev_per_atom": -2.357, "r2scan_gap_ev": 2.446, "hse06_gap_ev": 3.382, "relaxation": {"converged": true, "steps": 7, "energy_change_ev": -0.163, "largest_force_left_ev_per_angstrom": 0.052}, "structure_from_the_learned_potential": {"cubic_cell_side_angstrom": 10.128, "positions_angstrom": {"Al": [[7.162, 7.167, 5.386], [5.847, 4.099, 3.564], [2.753, 2.69, 8.78], [7.194, 1.799, 7.518], [8.878, 3.726, 3.046], [6.442, 1.178, 5.065], [8.759, 9.604, 6.403], [6.247, 8.584, 7.938], [3.906, 4.006, 0.836], [4.226, 5.994, 4.476], [1.845, 3.237, 5.978], [9.453, 2.026, 5.384], [6.432, 2.233, 1.934], [1.232, 4.736, 0.366]], "N": [[1.155, 6.582, 0.511], [4.781, 4.374, 5.046], [3.257, 2.875, 7.103], [6.672, 7.259, 9.154], [1.48, 1.363, 9.047], [0.476, 7.889, 2.904], [9.625, 2.122, 3.583], [7.954, 2.021, 9.246], [7.58, 4.455, 4.094], [2.409, 6.042, 4.222], [3.459, 7.713, 1.78], [8.03, 1.094, 6.022], [3.347, 7.89, 9.109], [1.879, 3.256, 4.092], [2.021, 0.592, 2.84]], "O": [[9.387, 3.708, 5.917], [7.383, 8.49, 6.578], [2.273, 9.721, 7.188], [8.631, 6.885, 1.146], [2.619, 7.224, 6.543], [9.804, 9.855, 7.765], [0.168, 6.862, 5.445], [8.076, 9.305, 0.233], [5.228, 3.512, 1.908], [5.146, 5.055, 8.052], [6.554, 0.106, 8.482], [6.308, 0.858, 0.973], [3.316, 8.789, 4.531], [6.275, 2.191, 3.671], [7.967, 3.194, 1.551], [8.158, 7.572, 4.048], [1.517, 4.853, 6.53], [7.671, 5.885, 6.378], [5.728, 9.81, 4.638], [2.559, 4.624, 1.848], [5.581, 1.729, 6.553], [9.833, 9.355, 5.043], [4.892, 5.68, 0.411], [7.178, 4.624, 9.681], [9.789, 4.125, 9.999], [1.771, 9.228, 0.767], [1.103, 2.474, 1.491], [3.632, 2.125, 0.241], [5.356, 7.253, 5.108], [7.071, 3.551, 6.902], [4.65, 8.776, 6.956], [5.093, 5.846, 2.946], [0.158, 5.123, 2.613], [0.846, 1.701, 6.37], [6.209, 7.778, 1.549], [2.65, 4.232, 9.588]], "Si": [[6.039, 5.681, 9.248], [1.035, 0.562, 7.61], [4.917, 6.831, 1.663], [9.685, 7.923, 4.351], [7.967, 4.443, 5.764], [7.453, 7.81, 0.482], [0.003, 6.74, 1.727], [1.616, 6.227, 5.753], [1.101, 2.039, 3.143], [4.735, 8.784, 5.269], [3.073, 8.369, 7.597], [7.314, 0.559, 9.891], [8.314, 3.501, 10.038], [2.427, 7.727, 0.311], [1.812, 4.752, 3.295]], "Ta": [[4.971, 3.63, 6.732], [2.088, 1.039, 0.718], [2.248, 8.795, 2.949]]}}, "structure_relaxed_by_dft": {"cubic_cell_side_angstrom": 10.128, "positions_angstrom": {"Al": [[7.2, 7.133, 5.391], [5.861, 4.084, 3.582], [2.753, 2.688, 8.778], [7.217, 1.811, 7.507], [8.852, 3.731, 3.07], [6.447, 1.163, 5.069], [8.748, 9.599, 6.42], [6.244, 8.582, 7.943], [3.897, 4.025, 0.863], [4.202, 5.978, 4.499], [1.828, 3.242, 5.982], [9.435, 2.022, 5.381], [6.431, 2.212, 1.944], [1.234, 4.796, 0.269]], "N": [[1.145, 6.622, 0.477], [4.77, 4.354, 5.057], [3.247, 2.873, 7.104], [6.672, 7.264, 9.168], [1.506, 1.322, 9.046], [0.495, 7.903, 2.915], [9.588, 2.102, 3.573], [7.962, 2.019, 9.24], [7.575, 4.497, 4.118], [2.398, 6.016, 4.237], [3.463, 7.72, 1.746], [8.028, 1.084, 6.023], [3.351, 7.965, 9.095], [1.842, 3.264, 4.082], [2.012, 0.602, 2.843]], "O": [[9.399, 3.703, 5.893], [7.37, 8.478, 6.578], [2.232, 9.703, 7.147], [8.637, 6.884, 1.166], [2.649, 7.19, 6.554], [9.785, 9.849, 7.791], [0.175, 6.877, 5.461], [8.073, 9.302, 0.244], [5.237, 3.509, 1.912], [5.148, 5.066, 8.044], [6.557, 0.105, 8.479], [6.291, 0.857, 0.957], [3.339, 8.753, 4.494], [6.284, 2.187, 3.678], [7.968, 3.192, 1.548], [8.184, 7.572, 4.059], [1.51, 4.85, 6.56], [7.71, 5.89, 6.427], [5.757, 9.784, 4.617], [2.524, 4.64, 1.825], [5.576, 1.73, 6.543], [9.849, 9.37, 5.072], [4.908, 5.674, 0.42], [7.188, 4.617, 9.665], [9.801, 4.125, 9.975], [1.765, 9.229, 0.813], [1.086, 2.465, 1.489], [3.625, 2.155, 0.272], [5.378, 7.225, 5.107], [7.067, 3.543, 6.896], [4.646, 8.791, 6.929], [5.054, 5.838, 2.957], [0.151, 5.152, 2.616], [0.83, 1.695, 6.368], [6.227, 7.758, 1.576], [2.672, 4.245, 9.568]], "Si": [[6.051, 5.678, 9.232], [1.011, 0.548, 7.595], [4.917, 6.827, 1.676], [9.708, 7.943, 4.369], [7.976, 4.447, 5.794], [7.46, 7.811, 0.494], [0.019, 6.744, 1.736], [1.613, 6.212, 5.77], [1.068, 2.03, 3.145], [4.768, 8.758, 5.246], [3.069, 8.383, 7.564], [7.31, 0.557, 9.881], [8.321, 3.495, 10.046], [2.433, 7.759, 0.288], [1.797, 4.752, 3.286]], "Ta": [[4.965, 3.612, 6.733], [2.095, 1.063, 0.724], [2.253, 8.822, 2.917]]}}, "run_times": ["a learned potential's quench at 7 K/ps in LAMMPS, 4 melts to a run, 4 runs (398 to 401 atoms): 4,377 to 4,471 s each on 4 vCPUs (AMD EPYC).", "a learned potential's quench of 6 small cells in LAMMPS (80 atoms): 248 s on 4 vCPUs (AMD EPYC).", "r²SCAN relaxation, 6 runs (78 to 83 atoms): 32 to 71 s each on 16 vCPUs (AMD EPYC, Intel Xeon).", "r²SCAN single point, 6 runs (78 to 83 atoms): 8 to 21 s each on 16 vCPUs (Intel Xeon).", "HSE06 single point, 6 runs (78 to 83 atoms): 16 to 36 s each on 16 vCPUs (AMD EPYC, Intel Xeon)."]}